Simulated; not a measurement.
{"property": "nucleation of a metal on a surface: a small cluster, flat against heaped", "metal": "Mg", "atoms": 5, "substrate": "bare TaC(100)", "series": ["Mg clusters on bare TaC(100), by the number of atoms", "Clusters of 5 atoms on bare TaC(100), by the metal", "Clusters of 5 Mg atoms, by the substrate"], "slab": "The slab was cut from the bulk crystal, with 4 atomic layers. The lowest 2 are held at the bulk's places. Its cell has 104 atoms. ", "method": "Plane-wave PAW DFT, with a dipole correction, a 3×3 k-mesh and 0.15 eV of Gaussian smearing, from which the energies are extrapolated to none. r²SCAN+rVV10 (cutoff 450 eV) chose the structures. RPBE (420 eV) and PBEsol (420 eV) relaxed those again wherever they give a value, with no wider search. All are on r²SCAN+rVV10's lattice. In the DFT code each final energy had a search for lower electronic states with collinear spins, which doesn't try every magnetic order. There is no spin–orbit, zero-point or thermal term, and no vibrations were calculated. The free atom is in each method's lowest state, which needn't be the real atom's.", "search": "The learned potentials PET-MAD-S v1.6.0 and PET-OMat-S v1.0.0 (with D3) and a third one relaxed 470 random, grown and altered starts, and any that split or came within 4.3 Å of its periodic image was dropped. r²SCAN+rVV10 at 450 eV on a 2×2 k-mesh shifted off Γ began to relax 19 of their low structures, and went on with 4, of which 2 had the full settings. A potential also chose some of the relaxations' steps, but every structure here ends on DFT's own forces (at most 0.06 eV/Å, or 0.08 in the other relaxed methods).", "definitions": "A cluster is heaped if an atom sits on top of others, or stands over 1.2 Å above one and clearly further from the slab, so an upright one counts. Any other is called flat, and can be tilted, puckered or even three-dimensional. Either may be a saddle. One under which a bond of the slab has parted counts apart, as reacted. Reactions, alloying and defects weren't searched for. But for their difference, the energies are of the lower of flat and heaped, and a positive binding is a gain.", "known_errors": "This method missed our own marks against measurements. In r²SCAN+rVV10, dimers' binding on metals had a median error of 47% (0.09 eV; always guessing the measured median gives 34%), too strong in 6 of 14, with the right sign in 10 of 11 changes over 0.1 eV. Lone atoms' binding, nearly all on metals, had a median error of 26% (0.53 eV; always guessing the measured median gives 15%), too strong in 21 of 26, with the right sign in 48 of 62 changes over 0.1 eV. Whether the flat cluster of six is the lower gave the observed wetting in 50 of 59 pairs, and wrongly said 'wets' in 9 and 'does not wet' in 0, while guessing that metals alone are wetted gets 50. No nitride, silica or passivated face was among these. A search of twice the effort from another seed, on 25 random pairs of this sort, ended over 0.1 eV lower for 8 of 129 structures and as much higher for 1 (by at most 1.2 eV, or 11% of that one's binding against free atoms). It found 6 forms that the first hadn't, and missed 3. With a denser mesh (and a metal one layer thicker) or a wider sheet, the binding per atom of 12 clusters of four against free atoms moved by at most 0.09 eV (2%). Heaped less flat moved by at most 0.11 eV (10% of its mean size), but for one case whose new search missed the lowest heap, by 2.0 eV.", "doubts": ["Some of these results are doubtful; see the notes after them."], "energies_eV": {"heaped less flat, for the whole cluster (positive if flat is lower)": {"r²SCAN+rVV10": 0.68, "RPBE": 0.34, "PBEsol": 0.61}, "binding per atom, against lone adatoms": {"r²SCAN+rVV10": 0.61, "RPBE": 0.56, "PBEsol": 0.56}, "binding of the last atom, against a lone adatom": {"r²SCAN+rVV10": 0.58, "RPBE": 0.53, "PBEsol": 0.53}, "energy per atom over the bulk metal": {"r²SCAN+rVV10": -0.07, "RPBE": 0.11, "PBEsol": -0.06}, "binding per atom, against free atoms": {"r²SCAN+rVV10": 1.89, "RPBE": 1.22, "PBEsol": 1.78}, "binding against two clusters, of 3 and 2 atoms": {"r²SCAN+rVV10": 0.81, "RPBE": 0.79, "PBEsol": 0.79}}, "agreement_on_the_sign": {"heaped less flat, for the whole cluster (positive if flat is lower)": "all 3 methods agree", "binding per atom, against lone adatoms": "all 3 methods agree"}, "structures_in_r²SCAN+rVV10": {"surface_cell_ang": [[11.35, 0.0], [0.0, 11.35]], "flat": {"shape": "planar", "raised_atoms": 0, "distances_between_neighbours_ang": [3.07, 3.07, 3.09, 3.1, 3.18], "each_atom's_nearest_in_the_slab_ang": ["C 2.18", "C 2.22", "C 2.19", "C 2.20", "C 2.20"], "heights_over_the_clean_slab's_highest_atom_but_H_ang": [2.14, 2.15, 2.14, 2.14, 2.14], "largest_move_of_a_slab_atom_but_H_ang": 0.08, "atoms'_Hirshfeld_moments_muB": [0.0, 0.0, 0.0, 0.0, 0.0], "moment_of_the_cell_muB": 0.0, "work_function_eV": 3.67, "binding_within_the_cluster_lifted_off_and_frozen_eV": 0.93, "binding_of_that_frozen_cluster_to_the_slab_eV": 8.51, "distance_to_its_periodic_image_ang": 6.3, "atoms_from_its_middle_ang": ["Mg 2.38 -3.14 0.00", "Mg -0.18 -1.45 0.00", "Mg 1.52 1.24 0.00", "Mg -1.02 2.97 0.00", "Mg -2.69 0.37 0.00"], "nearest_slab_atoms_ang": ["C 2.47 -3.12 -2.18", "C 1.61 1.24 -2.19", "C -2.77 0.36 -2.20", "C -1.02 2.99 -2.20", "C -0.16 -1.39 -2.21", "Ta 0.27 -3.59 -2.27", "Ta -0.58 0.79 -2.30", "Ta -2.36 -1.85 -2.26", "Ta 1.17 3.45 -2.24", "Ta -3.23 2.56 -2.24", "Ta 2.06 -0.94 -2.27", "Ta 2.91 -5.32 -2.27", "Ta -1.47 5.19 -2.29", "Ta -4.98 -0.08 -2.28", "Ta 4.67 -2.69 -2.28", "Ta 3.80 1.69 -2.29"]}, "heaped": {"shape": "three-dimensional", "raised_atoms": 1, "distances_between_neighbours_ang": [3.03, 3.03, 3.03, 3.03, 3.05, 3.05, 3.05, 3.05], "each_atom's_nearest_in_the_slab_ang": ["C 2.21", "Ta 4.43", "C 2.21", "C 2.21", "C 2.21"], "heights_over_the_clean_slab's_highest_atom_but_H_ang": [2.17, 4.3, 2.17, 2.17, 2.17], "largest_move_of_a_slab_atom_but_H_ang": 0.07, "atoms'_Hirshfeld_moments_muB": [0.0, 0.0, 0.0, 0.0, 0.0], "moment_of_the_cell_muB": 0.0, "work_function_eV": 3.7, "binding_within_the_cluster_lifted_off_and_frozen_eV": 1.75, "binding_of_that_frozen_cluster_to_the_slab_eV": 7.01, "distance_to_its_periodic_image_ang": 7.2, "atoms_from_its_middle_ang": ["Mg -0.42 2.11 -0.43", "Mg 0.00 0.00 1.71", "Mg -2.11 -0.42 -0.43", "Mg 0.42 -2.11 -0.43", "Mg 2.11 0.42 -0.43"], "nearest_slab_atoms_ang": ["C 2.20 0.44 -2.63", "C 0.44 -2.20 -2.63", "C -2.20 -0.44 -2.63", "C -0.44 2.20 -2.63", "Ta 0.00 0.00 -2.72", "Ta 2.65 -1.77 -2.71", "Ta 1.77 2.65 -2.71", "Ta -2.65 1.77 -2.71", "Ta -1.77 -2.65 -2.71", "Ta 0.88 -4.39 -2.75", "Ta -0.88 4.39 -2.75", "Ta 4.39 0.88 -2.75", "Ta -4.39 -0.88 -2.75"]}}, "lone_adatom": {"binding_against_the_free_atom_eV": {"r²SCAN+rVV10": 1.28, "RPBE": 0.66, "PBEsol": 1.21}, "in_r²SCAN+rVV10": {"each_atom's_nearest_in_the_slab_ang": ["C 2.18"], "heights_over_the_clean_slab's_highest_atom_but_H_ang": [2.14], "largest_move_of_a_slab_atom_but_H_ang": 0.07, "bader_charge_e": 0.77, "atoms'_Hirshfeld_moments_muB": [0.0], "moment_of_the_cell_muB": 0.0, "work_function_eV": 3.76}}, "free_atom's_unpaired_electrons": {"r²SCAN+rVV10": 0.0, "RPBE": 0.0, "PBEsol": 0.0}, "bulk_metal_cohesive_energy_eV": {"r²SCAN+rVV10": 1.82, "RPBE": 1.33, "PBEsol": 1.72}, "clean_slab_in_r²SCAN+rVV10": {"work_function_eV": 3.57}, "other_runs": "Those of the lone adatom, the clean slab and the other references are in this pair's record of two atoms, and each smaller cluster's in its own.", "notes_on_the_results": {"doubts": ["With 5 Mg a learned potential gave a lower structure that came too near its periodic image, such as an endless chain, so a larger cell may hold a lower and longer shape."]}, "run_times": ["relaxations with a learned potential, and not DFT, 5 runs (109 atoms): 1 to 20 s each on one shared H100.", "search for a cluster's structures on the learned potential PET-MAD-S v1.6.0 (109 atoms): 484 s on 8 vCPUs (AMD EPYC).", "search for a cluster's structures on the learned potential PET-OMat-S v1.0.0 (109 atoms): 294 s on 8 vCPUs (Intel Xeon).", "r²SCAN+rVV10 points of a first look at a cluster, in the DFT code, 6 runs (109 atoms): 12 to 14 s each on one H100.", "r²SCAN+rVV10 points of a first look at a cluster (first steps chosen on PET-OMat-S v1.0.0, corrected to them), in the DFT code, 9 runs (109 atoms): 18 to 21 s each on one H100.", "r²SCAN+rVV10 points of a first look at a cluster (first steps chosen on PET-MAD-S v1.6.0, corrected to them), in the DFT code, 4 runs (109 atoms): 19 to 20 s each on one H100.", "r²SCAN+rVV10 points that relax a cluster (first steps chosen on PET-MAD-S v1.6.0, corrected to them), in the DFT code (109 atoms): 16 s on one H100.", "r²SCAN+rVV10 points that relax a cluster (first steps chosen on PET-OMat-S v1.0.0, corrected to them), in the DFT code, 2 runs (109 atoms): 27 to 29 s each on one H100.", "r²SCAN+rVV10 points that relax a cluster, with the search for lower states (first steps chosen on PET-MAD-S v1.6.0, corrected to them), in the DFT code, 2 runs (109 atoms): 57 to 63 s each on one H100.", "RPBE points that relax a cluster, with the search for lower states (first steps chosen on PET-MAD-S v1.6.0, corrected to them), in the DFT code, 2 runs (109 atoms): 37 to 40 s each on one H100.", "PBEsol points that relax a cluster, with the search for lower states (first steps chosen on PET-MAD-S v1.6.0, corrected to them), in the DFT code, 2 runs (109 atoms): 37 to 51 s each on one H100.", "r²SCAN+rVV10 single points of a cluster lifted off its slab, with the search for lower states, in the DFT code, 2 runs (5 atoms): 12 to 13 s each on one H100."]}